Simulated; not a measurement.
{"material": "Pmmn Cu₃Al(100) on C2/m ZnV₂O₆(001)", "family": "metals on semiconductors and insulators", "design": {"substrate": "ZnV2O6", "film": "Cu3Al", "fit": 1}, "method": "One abrupt interface between two stoichiometric slabs in vacuum, at 0 K, with the film strained to the substrate. Indices are on the axes of each space group's standard setting. Each crystal was relaxed beforehand in r²SCAN+rVV10 in VASP. The learned potential PET-MAD ranked its faces and endings, and with D3 chose the arrangement, and but for magnetic metals and some other magnets set the film's thinning and inner displacements and each slab's far face, which DFT holds as they are. r²SCAN+rVV10 in our DFT code (PAW, 480 eV, dipole correction) relaxed up to 6 Å on each side of the interface, and the same atoms of each slab alone, for up to three pairs of endings. The values are those of the pair with the highest work of separation less the cost of its two cuts, which is the potential's less what the bare slabs gain in DFT. Band edges are those of the unstrained bulk crystals in HSE06, plus any spin–orbit shift from r²SCAN in VASP, lined up by the atoms' potentials in each slab's middle, and followed to the interface along any field there.", "check_against_measurements": {"summary": "The barriers were compared with published measurements on 249 pairs, whatever face was measured and with a pair's two barriers related by its measured gap, and were 0.45 eV off for electrons and 0.53 for holes (root mean square), with the largest misses on wide gaps. Their differences between two substrates under one metal beat predicting none, though for electrons only narrowly without the gaps of over 5 eV, but those between two metals on one substrate didn't: they were 0.44 eV off against 0.38, though 70% of those measured at 0.2 eV or more had the right sign. The works were compared with those of 62 pairs, mostly from liquid drops on ceramics or glass and then raised by 28% (the median by which the solid metals' calculated surface energies exceed their liquids' measured surface tensions), and were 0.76 J/m² too high on average, most of all on nitrides, SiC and diamond, and their differences were worse than predicting none (1.04 against 0.54 J/m²). The dipole is unchecked. Where two metals' barriers were calculated to differ by 0.65 eV or more, the measured difference was typically a third of that, so a ranking of metals is the calculation's, and may not hold in real contacts. The 25 electron barriers that were calculated at 0.6 eV or less, with 1.5 eV or more for holes, were 0.5 eV too low on average. About a fifth of the library was added after this comparison: most of its magnets, ordered alloys and semimetals, every crystal of over 24 atoms, and those with Pr, Nd or a noble gas. Eleven electron barriers with those metals, seven of them Cr's, were then 0.77 eV off, or 0.43 without Cr on BN, which was 2.2 eV too low. Three more were stopped unfinished.", "properties": {"electron barrier": {"bar": "missed, with an error in a change of substrate of 0.63 eV, against a bar of 0.40 and 1.31 for predicting no change", "least_change_taken_as_resolved": "0.65 eV"}, "hole barrier": {"bar": "missed, with an error in a change of substrate of 0.80 eV, against a bar of 0.40 and 1.71 for predicting no change", "least_change_taken_as_resolved": "0.8 eV"}}, "failed": {"a barrier's change between two metals on one substrate": "an error of 0.44 eV, against a bar of 0.40 and 0.38 for predicting no change", "work of separation": "an error in a change of 1.04 J/m², against a bar of 0.45 and 0.54 for predicting no change"}}, "known_limit": "Against measurements of liquid metals on crystals with a gap, this method's works of separation did worse than predicting no change. They are those of ideal, clean faces, and can be many times the measured ones, above all on diamond, SiC and nitrides. Our DFT code often warns that a k-mesh, which is shifted off Γ, lacks the crystal's symmetry. For 107 bulk crystals with that warning, the HSE06 gaps were within 0.1 eV of VASP's. Its effect on the slabs is untested.", "warnings": ["Nothing tests how far the two crystals would react in time, or whether this interface could be grown. Other faces, endings or oxygen contents can give very different values."], "caution": "Some of these results are doubtful; see the notes after them.", "substrate": {"formula": "ZnV2O6", "space_group": "C2/m", "lattice_lengths_A": [9.21, 3.495, 6.505], "face": "(001)", "cells_in_the_ending": 1, "outer_planes_before_relaxing": "O, V at 0.5 Å, O at 0.9 Å, O at 2.0 Å", "on_the_relaxed_bare_face": "each element's outermost atom lies at a depth of 0.0 Å for O, 0.6 Å for V and 2.8 Å for Zn", "hse06_gap_eV": 3.58, "r2scan_rvv10_gap_without_spin_orbit_coupling_eV": 2.41, "spin_orbit_coupling_included": true, "bare_ionisation_energy_eV": 7.69, "bare_electron_affinity_eV": 4.1}, "film": {"formula": "Cu3Al", "space_group": "Pmmn", "lattice_lengths_A": [4.175, 5.096, 4.498], "face": "(100)", "cells_in_the_ending": 1, "outer_planes_before_relaxing": "Cu₃Al, Cu₃Al at 2.1 Å", "on_the_relaxed_bare_face": "each element's outermost atom lies at a depth of 0.0 Å for Al and 0.1 Å for Cu", "note": "The lattice lengths are the unstrained crystal's, and the bare levels the strained film's.", "bare_work_function_eV": 4.9}, "fit": "2 cells of Cu₃Al(100) on 3 of ZnV₂O₆(001), with [011] along [1-30], in 48.3 Å² and 156 atoms; the film is strained by +2.9% and +2.4% in the plane and −1.3% along its normal", "values": {"electron_barrier_eV": 0.59, "hole_barrier_eV": 3.0, "work_of_separation_J_per_m2": 1.0, "shortest_distance_across_A": 1.82, "interface_dipole_eV": 0.21}, "standard_errors": {}, "definitions": {"electron_barrier_eV": "The substrate's conduction edge less the Fermi level.", "hole_barrier_eV": "The Fermi level less the substrate's valence edge.", "work_of_separation_J_per_m2": "The energy to part the interface into two relaxed slabs, with the film still strained.", "shortest_distance_across_A": "The shortest distance between an atom of the substrate and one of the film.", "interface_dipole_eV": "How far joining raises the film's levels against the substrate's, from where a common vacuum level puts them."}, "search": ["the learned potential PET-MAD, with D3's dispersion, relaxed 32 placings, and has a work of separation of 1.23 J/m² for this one", "ZnV₂O₆ ends, before relaxing and in one cell of its face, in O, V at 0.5 Å, O at 0.9 Å, O at 2.0 Å", "Cu₃Al ends, before relaxing and in one cell of its face, in Cu₃Al, Cu₃Al at 2.1 Å"], "other_endings": [], "bonding": "shortest distance across 1.82 Å (Al–O, the film's atom first); contacts within 1.17 times their covalent radii and 0.7 Å of both atoms' shortest: Al–O 4.1 per nm² at 1.82–1.87 Å, Cu–O 2.1 per nm² at 2.04 Å, Cu–V 6.2 per nm² at 2.60–3.19 Å", "structure": {"cell_A": [[-5.243, -4.605, 0.0], [5.243, -4.605, 0.0], [0.0, 0.0, 50.4]], "symbols": "O V O O Zn O O V O O V O O Zn O O V O O V O O Zn O O V O O V O O Zn O O V O O V O O Zn O O V O O V O O Zn O O V O O V O O Zn O O V O O V O O Zn O O V O O V O O Zn O O V O O V O O Zn O O V O O V O O Zn O O V O O V O O Zn O O V O Cu Cu Cu Al Cu Cu Cu Al Cu Cu Cu Al Cu Cu Cu Al Cu Cu Cu Al Cu Cu Cu Al Cu Cu Cu Al Cu Cu Cu Al Cu Cu Cu Al Cu Cu Cu Al Cu Cu Cu Al Cu Cu Cu Al", "substrate_atoms": 108, "positions_from_the_learned_potential_A": [[0.0, -1.16, 7.29], [3.5, -5.54, 7.92], [0.0, -3.98, 8.41], [-1.74, -1.86, 9.31], [-0.0, -2.94, 10.06], [-1.75, -4.14, 10.73], [0.0, -2.0, 11.77], [0.0, -0.36, 12.17], [3.5, -4.72, 12.7], [-1.75, -3.31, 13.46], [-0.0, -3.06, 13.98], [0.0, -1.41, 14.37], [0.0, -3.88, 15.43], [-0.0, -0.45, 16.08], [-1.75, -1.63, 16.72], [-1.75, -4.1, 17.79], [-1.75, -2.45, 18.18], [-0.0, -2.2, 18.69], [3.5, -5.39, 19.45], [-0.0, -0.53, 19.97], [-1.75, -3.49, 20.36], [0.0, -1.35, 21.42], [-1.75, -2.53, 22.07], [-0.0, -3.71, 22.72], [-1.75, -1.57, 23.78], [0.0, -4.53, 24.17], [-1.75, -4.27, 24.69], [0.01, -2.87, 25.51], [-1.76, -2.62, 25.99], [3.49, -5.6, 26.4], [-1.79, -3.47, 27.43], [0.22, -4.53, 27.91], [-0.04, -1.16, 28.68], [-0.06, -3.73, 29.61], [-0.16, -2.14, 30.02], [-1.76, -1.82, 30.77], [-1.75, -5.77, 7.29], [-3.49, -5.54, 7.92], [3.5, -3.98, 8.41], [1.75, -1.86, 9.31], [-1.75, -7.54, 10.06], [1.75, -4.14, 10.73], [-1.75, -6.6, 11.77], [-1.75, -4.96, 12.17], [-3.5, -4.72, 12.7], [1.75, -3.31, 13.46], [-1.75, -7.66, 13.98], [-1.75, -6.01, 14.37], [3.5, -3.88, 15.43], [-1.75, -5.06, 16.08], [1.75, -1.63, 16.72], [1.75, -4.1, 17.79], [1.75, -2.45, 18.18], [-1.75, -6.8, 18.69], [-3.5, -5.39, 19.45], [-1.75, -5.13, 19.97], [1.75, -3.49, 20.36], [-1.75, -5.96, 21.42], [1.75, -2.53, 22.07], [3.5, -3.71, 22.72], [1.75, -1.57, 23.78], [3.5, -4.53, 24.17], [1.75, -4.27, 24.69], [-1.74, -7.45, 25.42], [1.77, -2.59, 25.93], [-3.48, -5.57, 26.36], [1.86, -3.4, 27.42], [3.52, -4.51, 28.08], [-2.13, -5.73, 29.18], [3.45, -3.63, 29.98], [-1.81, -6.67, 30.48], [1.26, -1.81, 31.1], [1.75, -5.77, 7.29], [0.0, -5.54, 7.92], [-3.49, -3.98, 8.41], [0.0, -6.47, 9.31], [1.75, -7.54, 10.06], [0.0, -8.75, 10.73], [1.75, -6.6, 11.77], [1.75, -4.96, 12.17], [-0.0, -4.72, 12.7], [0.0, -7.92, 13.46], [1.75, -7.66, 13.98], [1.75, -6.01, 14.37], [-3.5, -3.88, 15.43], [1.75, -5.06, 16.08], [-0.0, -6.23, 16.72], [-0.0, -8.7, 17.79], [0.0, -7.06, 18.18], [1.75, -6.8, 18.69], [0.0, -5.39, 19.45], [1.75, -5.13, 19.97], [0.0, -8.09, 20.36], [1.75, -5.96, 21.42], [0.0, -7.13, 22.07], [-3.5, -3.71, 22.72], [-0.0, -6.17, 23.78], [-3.5, -4.53, 24.17], [0.0, -8.88, 24.69], [1.74, -7.46, 25.47], [-0.01, -7.23, 25.96], [-0.02, -5.59, 26.36], [-0.05, -8.03, 27.43], [-3.5, -4.61, 28.06], [1.79, -5.73, 28.75], [-3.63, -3.62, 29.76], [1.73, -6.64, 30.15], [0.04, -6.3, 30.85], [0.5, -7.65, 43.03], [1.82, -5.35, 43.03], [-0.82, -0.74, 43.03], [3.12, -3.04, 43.11], [3.12, -6.14, 40.99], [1.82, -3.83, 41.0], [-0.82, -8.43, 41.0], [0.5, -1.52, 41.01], [0.5, -7.65, 38.96], [1.81, -5.34, 38.96], [-0.81, -0.74, 38.96], [3.12, -3.05, 38.96], [3.12, -6.12, 36.92], [1.79, -3.85, 36.91], [-0.81, -8.45, 36.91], [0.5, -1.52, 36.92], [0.46, -7.63, 34.85], [1.81, -5.39, 34.83], [-0.83, -0.78, 34.82], [3.1, -3.07, 34.93], [3.07, -6.18, 32.74], [1.84, -3.89, 32.88], [4.38, -3.87, 32.89], [0.61, -1.5, 32.81], [0.5, -3.04, 43.03], [-3.43, -5.35, 43.03], [-0.82, -5.35, 43.03], [-2.12, -3.04, 43.11], [-2.12, -6.14, 40.99], [-3.43, -3.83, 41.0], [-0.82, -3.83, 41.0], [0.5, -6.12, 41.01], [0.5, -3.05, 38.96], [-3.44, -5.34, 38.96], [-0.81, -5.34, 38.96], [-2.12, -3.05, 38.96], [-2.12, -6.12, 36.93], [-3.44, -3.82, 36.91], [-0.81, -3.82, 36.92], [0.51, -6.14, 36.93], [0.52, -3.02, 34.84], [-3.43, -5.33, 34.9], [-0.76, -5.33, 34.93], [-2.13, -3.04, 34.9], [-2.07, -6.13, 33.01], [-3.43, -3.81, 32.91], [-0.84, -3.85, 32.93], [0.41, -6.13, 32.67]], "relaxed_positions_A": [[0.0, -1.16, 7.29], [3.5, -5.54, 7.92], [0.0, -3.98, 8.41], [-1.74, -1.86, 9.31], [-0.0, -2.94, 10.06], [-1.75, -4.14, 10.73], [0.0, -2.0, 11.77], [0.0, -0.36, 12.17], [3.5, -4.72, 12.7], [-1.75, -3.31, 13.46], [0.0, -3.06, 13.98], [0.0, -1.41, 14.37], [0.0, -3.88, 15.43], [0.0, -0.45, 16.08], [-1.75, -1.63, 16.72], [-1.75, -4.1, 17.79], [-1.75, -2.45, 18.18], [0.0, -2.2, 18.69], [3.5, -5.39, 19.45], [0.0, -0.53, 19.97], [-1.75, -3.49, 20.36], [0.0, -1.35, 21.42], [-1.75, -2.53, 22.07], [0.0, -3.71, 22.72], [-1.75, -1.57, 23.78], [0.0, -4.53, 24.17], [-1.75, -4.27, 24.69], [0.01, -2.9, 25.54], [-1.78, -2.62, 26.01], [3.49, -5.58, 26.38], [-1.9, -3.43, 27.43], [0.4, -4.68, 27.95], [-0.03, -1.15, 28.66], [-0.1, -3.8, 29.52], [-0.16, -2.21, 29.96], [-1.7, -1.91, 30.8], [-1.75, -5.77, 7.29], [-3.49, -5.54, 7.92], [3.5, -3.98, 8.41], [1.75, -1.86, 9.31], [-1.75, -7.54, 10.06], [1.75, -4.14, 10.73], [-1.75, -6.6, 11.77], [-1.75, -4.96, 12.17], [-3.5, -4.72, 12.7], [1.75, -3.31, 13.46], [-1.75, -7.66, 13.98], [-1.75, -6.01, 14.37], [3.5, -3.88, 15.43], [-1.75, -5.06, 16.08], [1.75, -1.63, 16.72], [1.75, -4.1, 17.79], [1.75, -2.45, 18.18], [-1.75, -6.8, 18.69], [-3.5, -5.39, 19.45], [-1.75, -5.13, 19.97], [1.75, -3.49, 20.36], [-1.75, -5.96, 21.42], [1.75, -2.53, 22.07], [3.5, -3.71, 22.72], [1.75, -1.57, 23.78], [3.5, -4.53, 24.17], [1.75, -4.27, 24.69], [-1.74, -7.45, 25.42], [1.76, -2.59, 25.96], [-3.49, -5.57, 26.35], [1.91, -3.4, 27.43], [3.57, -4.56, 28.15], [-2.16, -5.78, 29.14], [3.5, -3.68, 30.02], [-1.71, -6.69, 30.44], [1.17, -1.94, 31.12], [1.75, -5.77, 7.29], [0.0, -5.54, 7.92], [-3.49, -3.98, 8.41], [0.0, -6.47, 9.31], [1.75, -7.54, 10.06], [0.0, -8.75, 10.73], [1.75, -6.6, 11.77], [1.75, -4.96, 12.17], [0.0, -4.72, 12.7], [0.0, -7.92, 13.46], [1.75, -7.66, 13.98], [1.75, -6.01, 14.37], [-3.5, -3.88, 15.43], [1.75, -5.06, 16.08], [0.0, -6.23, 16.72], [0.0, -8.7, 17.79], [0.0, -7.06, 18.18], [1.75, -6.8, 18.69], [0.0, -5.39, 19.45], [1.75, -5.13, 19.97], [0.0, -8.09, 20.36], [1.75, -5.96, 21.42], [0.0, -7.13, 22.07], [-3.5, -3.71, 22.72], [0.0, -6.17, 23.78], [-3.5, -4.53, 24.17], [0.0, -8.88, 24.69], [1.72, -7.46, 25.44], [-0.01, -7.24, 25.97], [-0.02, -5.58, 26.36], [-0.03, -8.02, 27.44], [-3.5, -4.68, 28.13], [1.9, -5.75, 28.78], [-3.64, -3.67, 29.85], [1.79, -6.7, 30.19], [0.07, -6.29, 30.78], [0.52, -7.64, 43.06], [1.84, -5.34, 43.06], [-0.79, -0.73, 43.06], [3.15, -3.03, 43.15], [3.15, -6.13, 41.02], [1.84, -3.82, 41.03], [-0.79, -8.42, 41.03], [0.52, -1.51, 41.04], [0.52, -7.64, 38.99], [1.83, -5.33, 38.99], [-0.78, -0.73, 38.99], [3.14, -3.04, 38.99], [3.15, -6.12, 36.94], [1.82, -3.86, 36.92], [-0.8, -8.47, 36.91], [0.52, -1.54, 36.92], [0.48, -7.61, 34.85], [1.82, -5.34, 34.83], [-0.81, -0.75, 34.82], [3.11, -3.03, 34.92], [3.08, -6.15, 32.74], [1.84, -3.86, 32.86], [4.38, -3.83, 32.89], [0.64, -1.42, 32.79], [0.52, -3.03, 43.06], [-3.4, -5.34, 43.06], [-0.79, -5.34, 43.06], [-2.1, -3.03, 43.15], [-2.1, -6.13, 41.02], [-3.4, -3.82, 41.03], [-0.79, -3.82, 41.03], [0.52, -6.11, 41.04], [0.52, -3.04, 38.99], [-3.41, -5.33, 38.99], [-0.78, -5.33, 38.99], [-2.1, -3.04, 38.99], [-2.1, -6.14, 36.95], [-3.42, -3.85, 36.93], [-0.8, -3.84, 36.93], [0.54, -6.16, 36.95], [0.52, -3.01, 34.85], [-3.4, -5.31, 34.91], [-0.75, -5.34, 34.94], [-2.12, -3.0, 34.91], [-2.05, -6.11, 32.96], [-3.44, -3.78, 32.9], [-0.85, -3.87, 32.96], [0.42, -6.09, 32.61]], "largest_force_eV_per_A": 0.07}, "notes_on_the_results": {"warnings": ["The crystals have begun to react or mix, and the values include that. These atoms have lost at least half of their shortest bonds to their own crystal, and are bonded to the other: 1 O of ZnV₂O₆ (from V to Al)."]}, "run_times": ["structure search with the learned potential PET-MAD and D3 (156 atoms): 343 s on 16 vCPUs (AMD EPYC).", "r²SCAN+rVV10 potentials and edges of a bulk crystal in our DFT code (9 atoms): 8 s on 16 vCPUs (AMD EPYC).", "HSE06 band edges of a bulk crystal in our DFT code (9 atoms): 9 s on 16 vCPUs (AMD EPYC).", "r²SCAN+rVV10 relaxation of a slab in our DFT code, 3 runs (48 to 156 atoms): 42 to 301 s each on 16 vCPUs (AMD EPYC, Intel Xeon).", "r²SCAN+rVV10 single point of a slab in our DFT code (156 atoms): 610 s on 60 vCPUs (Intel Xeon).", "r²SCAN+rVV10 single point of a slab in our DFT code, 2 runs (48 to 108 atoms): 163 to 251 s each on 16 vCPUs (AMD EPYC, Intel Xeon)."]}